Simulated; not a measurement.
{"property": "local vibrational modes of a defect", "host": "zinc-blende ZnSe", "formula": "ZnSe", "defect": "Al on a site of Zn paired with N on a site of Se", "symbol": "Al_Zn–N_Se", "charge": "0", "space_group_of_the_host": "F-43m", "series": ["Local modes of N on a site of Se paired with another defect, in zinc-blende ZnSe", "Local modes of Al_Zn–N_Se in zinc-blende ZnSe, by charge", "Local modes of Al_Zn–N_Se(0) across hosts"], "method": "Every value is calculated by DFT, and not measured, in the plane-wave PAW program VASP 6.6.1, and is in the meta-GGA r²SCAN unless it's under another method's name. The cell has 64 sites, on the lattice of r²SCAN in our DFT code, with a shifted 2×2×2 k-mesh, a cutoff of 500 eV and the PAW files Al, N_GW_new, Se_GW and Zn_GW. Each run began with a rough one in PBEsol. The form and spin that it starts from were the lowest at this charge in HSE06, in a search of many sites, shapes and spins in our DFT code, on an earlier build, in which this charge is stable for some Fermi levels. That leaves out states whose carrier spreads into the host's bands. Such a search misses a lower form in about 4% of cases. r²SCAN relaxed that start, and moved each light atom (N#2 and Al#1) by ±0.02 Å along three axes. The other force constants began as the perfect supercell's in r²SCAN, with guessed springs for new bonds. Those that a local mode needs were then calculated, by further moves along it, until at least 95% of it lay along calculated moves. That analysis is by our own code. To compare methods, r²SCAN, the screened hybrid HSE06 and the GGAs PBEsol and RPBE were each set to relax the defect in a cell of 64 sites with one k-point, and to move it there along the highest of those modes, up to three (only the highest of a degenerate set), allowing for a small change in their shape. All keep that one lattice. Each method's own would change its values. There is no dispersion term, spin–orbit coupling, temperature or zero-point expansion of the lattice.", "lab_check": "For modes of heavier atoms, r²SCAN passed a check against 45 measured lines in semiconductors, with none in an oxide. It found no mode for one. Its harmonic values of the rest were 2.0% off on average and 9% at worst, and its changes between defects in one host were 8% off, with the right sign in 269 of the 270 that were over 3%. HSE06 was about 2% off, and PBEsol and RPBE 3 to 4% too low. Over both H and heavier atoms, 45 isotope shifts were 4.6% off. Most of the measured lines were read in abstracts, reviews and tables, and no mode in a gap of the host's bands was among them.", "known_error": "No larger cell was tried in this host. In silicon, a cell of this size with this k-mesh mostly gave wavenumbers up to 3% lower than one of 216 sites, and another structure for H beside Pt or Ag. Harder PAW files at 950 eV changed 115 defects' modes by 0.5% on average and 7% at most. Moving every atom changed three defects' by at most 0.2%. A mode near a band's edge can count as local in one cell and not in another, and one can be missed if it's weakly localised, above all in a gap, or if it lies mostly on a displaced neighbour. Under 1,000 cm⁻¹ HSE06's values, which come from its forces, are now and then rough. ", "definitions": "A local mode here lies outside the perfect crystal's phonon bands (over 1% above their top, or in a gap and 2.5% clear of them), and has at least 30% of its kinetic energy on the light atoms and their neighbours. The defect's other atoms may have modes of their own, which are given apart, and only where they were calculated and lie over 2% above the bands. The point group is that of the atoms within about 3 Å of the defect, to 0.05 Å. Modes that it makes degenerate are given as one, at their mean, since the cell's shape and its k-points can split them, and can lower the point group too. Wavenumbers are harmonic unless they're called anharmonic, and are for each element's commonest isotope. Whether a mode shows in infrared absorption or Raman scattering isn't calculated. A light atom's force constants and own wavenumbers are with every other atom held, along its three principal axes, and aren't lines of a spectrum. Its quartiles are those of the wavenumbers among which its kinetic energy along that axis is shared once all atoms move. Inside the host's bands these are rough, since they rest mostly on the perfect crystal's force constants, and are no sharp lines. A small v is a vacancy.", "structure_in_r²SCAN": {"shape": "One Al lies 0.43 Å from a 4-fold site of Zn, with 1 N at 1.86 Å and 3 Se at 2.49 Å. One N lies on a 4-fold site of Se, with 1 Al at 1.86 Å and 3 Zn at 2.03 Å. Those two atoms are 1.86 Å apart.", "point_group": "C3v", "atoms_Å": {"Al#1": "0.000 0.000 0.000", "N#2": "1.072 1.073 1.072", "Zn#3": "2.287 -0.004 2.287", "Zn#4": "2.287 2.287 -0.004", "Zn#5": "-0.003 2.288 2.288", "Se#6": "-1.563 -1.564 1.140", "Se#7": "1.141 -1.563 -1.563", "Se#8": "-1.563 1.140 -1.564"}, "largest_force_left_eV/Å": 0.006}, "electrons_in_r²SCAN": {"net_spin_μB": 0, "least_gap_within_one_spin_at_the_k_point_eV": 2.68, "energies_of_other_net_spins_above_it_unrelaxed_with_64_sites_and_one_k_point_eV": {"2 μB": 2.61}}, "top_of_the_host's_phonon_bands_in_r²SCAN": "248 cm⁻¹, from the force constants of a perfect cell of 216 sites. Those lack the long-range field of the longest longitudinal optical waves, which may lie higher, or in a gap. Without that field a gap among the optical bands can also close, and a mode in it then isn't listed.", "local_modes": [{"r²SCAN_wavenumber_cm⁻¹": 683, "degeneracy": 1, "lies": "175% above the host's phonon bands", "motion": "It's shared by Al#1 and N#2.", "shares_of_its_kinetic_energy": {"N#2": 0.75, "Al#1": 0.25}, "moves_for_a_longest_of_1": {"Al#1": "-0.24 -0.24 -0.24", "N#2": "0.58 0.58 0.58"}, "changes_of_bonds_with_those_moves": {"Al#1–N#2": 1.41, "N#2–Zn#3": -0.4, "N#2–Zn#4": -0.4, "N#2–Zn#5": -0.4, "Al#1–Se#8": -0.19, "Al#1–Se#7": -0.19, "Al#1–Se#6": -0.19}, "direction_of_N#2's_move": "0° from a ⟨111⟩ direction", "isotopes_in_r²SCAN": [{"change": "¹⁵N in place of ¹⁴N at N#2", "wavenumber_cm⁻¹": 666, "shift_cm⁻¹": -17.2}], "by_method_with_64_sites_and_one_k_point_cm⁻¹": {"r²SCAN": 685, "HSE06": 698, "PBEsol": 661, "RPBE": 677}, "methods'_range_as_%_of_their_mean": 5.5}, {"r²SCAN_wavenumber_cm⁻¹": 482, "degeneracy": 2, "split_in_this_cell_into_cm⁻¹": [482, 482], "lies": "94% above the host's phonon bands", "shares_of_its_kinetic_energy": {"N#2": 0.92, "Al#1": 0.02}, "isotopes_in_r²SCAN": [{"change": "¹⁵N in place of ¹⁴N at N#2", "wavenumber_cm⁻¹": 467, "shift_cm⁻¹": -15.0}], "by_method_with_64_sites_and_one_k_point_cm⁻¹": {"r²SCAN": 480, "HSE06": 492, "PBEsol": 471, "RPBE": 477}, "methods'_range_as_%_of_their_mean": 4.3}, {"r²SCAN_wavenumber_cm⁻¹": 330, "degeneracy": 1, "lies": "33% above the host's phonon bands", "shares_of_its_kinetic_energy": {"Al#1": 0.57, "N#2": 0.17, "Zn#3": 0.06, "Zn#4": 0.06, "Zn#5": 0.06, "Se#6": 0.03, "Se#7": 0.03, "Se#8": 0.03}, "moves_for_a_longest_of_1": {"Al#1": "0.58 0.58 0.58", "N#2": "0.44 0.44 0.44", "Zn#3": "-0.14 0.08 -0.14", "Zn#4": "-0.14 -0.14 0.08", "Zn#5": "0.08 -0.14 -0.14", "Se#6": "-0.09 -0.09 0.00", "Se#7": "0.01 -0.09 -0.09", "Se#8": "-0.09 0.01 -0.09"}, "changes_of_bonds_with_those_moves": {"Al#1–N#2": -0.24, "N#2–Zn#3": -0.5, "N#2–Zn#4": -0.5, "N#2–Zn#5": -0.5, "Al#1–Se#8": 0.57, "Al#1–Se#7": 0.57, "Al#1–Se#6": 0.57}, "direction_of_Al#1's_move": "0° from a ⟨111⟩ direction", "isotopes_in_r²SCAN": [{"change": "¹⁵N in place of ¹⁴N at N#2", "wavenumber_cm⁻¹": 328, "shift_cm⁻¹": -2.0}], "by_method_with_64_sites_and_one_k_point_cm⁻¹": {"r²SCAN": 332, "HSE06": 340, "PBEsol": 321, "RPBE": 327}, "methods'_range_as_%_of_their_mean": 5.6}, {"r²SCAN_wavenumber_cm⁻¹": 303, "degeneracy": 2, "split_in_this_cell_into_cm⁻¹": [304, 303], "lies": "22% above the host's phonon bands", "shares_of_its_kinetic_energy": {"Al#1": 0.81, "Se#6": 0.04, "Se#7": 0.04, "Se#8": 0.04}}], "light_atoms_in_r²SCAN": [{"atom": "N#2", "neighbours_Å": {"Al#1": 1.857, "Zn#3": 2.027, "Zn#4": 2.027, "Zn#5": 2.028}, "principal_axes": [{"axis": "-0.58 -0.58 -0.58", "force_constant_eV/Å²": 19.1, "own_wavenumber_cm⁻¹": 608, "quartiles_cm⁻¹": [680, 680, 680]}, {"axis": "0.09 -0.75 0.66", "force_constant_eV/Å²": 11.2, "own_wavenumber_cm⁻¹": 465, "quartiles_cm⁻¹": [480, 480, 480]}, {"axis": "-0.81 0.33 0.48", "force_constant_eV/Å²": 11.1, "own_wavenumber_cm⁻¹": 465, "quartiles_cm⁻¹": [480, 480, 480]}]}, {"atom": "Al#1", "neighbours_Å": {"N#2": 1.857, "Se#8": 2.488, "Se#7": 2.488, "Se#6": 2.488}, "principal_axes": [{"axis": "-0.58 -0.58 -0.58", "force_constant_eV/Å²": 17.9, "own_wavenumber_cm⁻¹": 425, "quartiles_cm⁻¹": [330, 330, 330]}, {"axis": "-0.75 0.10 0.65", "force_constant_eV/Å²": 8.21, "own_wavenumber_cm⁻¹": 288, "quartiles_cm⁻¹": [300, 300, 300]}, {"axis": "0.31 -0.81 0.50", "force_constant_eV/Å²": 8.2, "own_wavenumber_cm⁻¹": 287, "quartiles_cm⁻¹": [300, 300, 300]}]}], "bonds_by_method_with_64_sites_and_one_k_point_Å": {"Al#1–N#2": {"r²SCAN": 1.857, "HSE06": 1.85, "PBEsol": 1.871, "RPBE": 1.862}}, "host_crystal": {"primitive_cell_Å": ["2.8333 -2.8333 0.0000", "-2.8333 0.0000 -2.8333", "2.8333 2.8333 0.0000"], "supercell_matrices": {"64 sites": [[-2, 0, 2], [-2, 0, -2], [-2, -4, -2]]}}, "run_times": ["r²SCAN relaxation, force constants and local modes, in VASP, in the small cell, on a 2×2×2 k-mesh (64 atoms): 4,609 s on 32 vCPUs (AMD EPYC).", "r²SCAN relaxation and displacements, in VASP, in the small cell (64 atoms): 1,869 s on 16 vCPUs (AMD EPYC).", "HSE06 relaxation and displacements, in VASP, in the small cell (64 atoms): 2,224 s on 32 vCPUs (AMD EPYC).", "PBEsol relaxation and displacements, in VASP, in the small cell (64 atoms): 893 s on 16 vCPUs (Intel Xeon).", "RPBE relaxation and displacements, in VASP, in the small cell (64 atoms): 696 s on 16 vCPUs (AMD EPYC).", "r²SCAN single point at another spin, in VASP, in the small cell (64 atoms): 164 s on 32 vCPUs (AMD EPYC)."]}